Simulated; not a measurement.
{"formula": "NaCmF4", "space_group": "P3", "property": "Bader charges", "method": {"name": "r²SCAN, with Bader's analysis of the density", "program": "our DFT code", "known_error": "In our tests on over 100 crystals, our DFT code's and VASP's mean charges of an element differed by 0.01 e in the median, and by about 0.3 e at most, in perchlorates, where our DFT code's match a calculation with all the electrons."}, "notes": ["A Bader charge is not an oxidation state: in a salt it's usually smaller, and in an alloy it also counts how the atoms share the space.", "Our own script averages the atoms' charges, and gives any maximum of the density on a bond between two like atoms of a non-metal or metalloid to those atoms.", "The values leave out spin–orbit coupling.", "The remaining notes are on the crystal's structure and ground state.", "Nearly all the compounds of Cm from which the hull is built are copies of like elements' compounds, so a missing competing phase is likelier than usual.", "The gap of a halide in r²SCAN is typically 25 to 35% too narrow, by our tests.", "With spin–orbit coupling a gap in r²SCAN is usually too narrow, so it needn't be nearer the real one than the gap without.", "r²SCAN can choose the wrong magnetic order, or give one to a crystal that really has none."], "caution": "The crystal's structure or ground state is in some doubt; see the notes after the results.", "values": {"mean_charges_e": {"Na": 0.91, "Cm": 2.33, "F": -0.81}, "mean_basin_volumes_Å3": {"Na": 8.5, "Cm": 15.7, "F": 13.6}}, "structure": {"cell": {"a": 6.07, "c": 7.401}, "sites": [["Na", "1a", 0, 0, 0], ["Na", "1a", 0, 0, 0.4962], ["Na", "1b", "1/3", "2/3", 0.1088], ["Cm", "1b", "1/3", "2/3", 0.6065], ["Cm", "1c", "2/3", "1/3", 0.3417], ["Cm", "1c", "2/3", "1/3", 0.856], ["F", "3d", 0.0748, 0.3753, 0.8388], ["F", "3d", 0.0763, 0.3793, 0.3696], ["F", "3d", 0.3951, 0.3079, 0.6002], ["F", "3d", 0.3947, 0.3045, 0.0997]], "relaxed_in": "r²SCAN", "starting_structure": "a guess, made by putting other elements into another crystal's structure, with its cell estimated from like compounds, by learned potentials and a fit to DFT's volumes"}, "ground_state": {"method": "r²SCAN", "program": "our DFT code", "energy_above_hull_meV_per_atom": 0, "magnetic_order": "ferrimagnetic", "kind_of_order_is_decided_in_this_method": false}, "notes_on_the_results": {"notes": ["The remaining notes are on the crystal's structure and ground state.", "The magnetic order is undecided, since the lowest states are too close to rank with confidence."]}, "run_times": {"this_property": ["Our DFT code, r²SCAN single point with Bader charges (18 atoms, 144 k-points, spin-polarised): 47 s on 16 vCPUs (Intel Xeon)."]}}